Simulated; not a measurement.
{"series": "Solutes and the host's own atoms diffusing along the Σ5 (001) twist boundary of Au (fcc)", "what_changes": "the moving element", "about": "These values are gathered from the members' own records, and the series may have further members that aren't given here. A pair of members is compared in the methods that have both. The methods disagree on it if two put it in opposite orders, each by more than any stated margin, and it's otherwise too close to tell if one is within that margin. Signs are counted likewise. A percentage is null where the mean size is within the margin. Agreement between methods doesn't show that they're right.", "quantities": [{"quantity": "activation energy in the easiest direction, in eV", "methods_and_checks": ["r²SCAN forms and saddles in the DFT code, from a learned potential's search, with the other methods as single points on those structures, scaled to their own lattices. They're at 0 K, with one defect in a small periodic cell. Each activation energy counts from the lowest state in its own cell, so a boundary that binds the mover can have a higher one than the crystal and still carry more. H, B, C, N and O were made to travel only as interstitials. This sort missed its lab check, of activation energies in metals. Differences between guests in one metal were off by 0.41 eV, or 148% of their measured size. Differences between metals' self-diffusion were off by 0.50 eV, or 54% of their measured size. Most guests' measurements are of the triple product, which includes segregation, and were compared with the route's top over the guest in the perfect crystal. The median of three of our higher-energy boundaries stood for a polycrystal. Each was taken in its easiest direction, though a real polycrystal needs the harder ones too."], "members": [{"member": "H", "r²SCAN": 0.17, "PBEsol": 0.22, "RPBE": 0.14}, {"member": "C", "note": "For C on a site, at the boundary: in its lowest form the two sides have sheared by 0.4 Å, which one defect couldn't do to a wide boundary, so its energy depends on the cell's coverage.", "r²SCAN": 0.38, "PBEsol": 0.38, "RPBE": 0.39}, {"member": "O", "note": "For O on a site, at the boundary: in its lowest form the two sides have sheared by 0.4 Å, which one defect couldn't do to a wide boundary, so its energy depends on the cell's coverage.", "r²SCAN": 0.45, "PBEsol": 0.45, "RPBE": 0.4}, {"member": "Au's own atoms", "note": "For the Au vacancy, at the boundary: in its lowest form the two sides have sheared by 0.4 Å, which one defect couldn't do to a wide boundary, so its energy depends on the cell's coverage.", "r²SCAN": 0.43, "PBEsol": 0.55, "RPBE": 0.34}], "agreement": {"margin": 0.05, "all methods": {"on_each_member's_sign": {"agree": 4, "disagree": 0}, "on_each_pair's_order": {"agree": 3, "disagree": 1, "too_close_to_tell": 2}}, "PBEsol against r²SCAN": {"on_each_member's_sign": {"agree": 4, "disagree": 0}, "on_each_pair's_order": {"agree": 4, "disagree": 0, "too_close_to_tell": 2}, "mean_difference": 0.0425, "mean_absolute_difference_as_percent_of_the_mean_size": 11.9, "mean_absolute_difference_in_changes_between_members_as_percent_of_their_mean_size": 46.1}, "RPBE against r²SCAN": {"on_each_member's_sign": {"agree": 4, "disagree": 0}, "on_each_pair's_order": {"agree": 3, "disagree": 0, "too_close_to_tell": 3}, "mean_difference": -0.04, "mean_absolute_difference_as_percent_of_the_mean_size": 12.6, "mean_absolute_difference_in_changes_between_members_as_percent_of_their_mean_size": 36.0}}}, {"quantity": "segregation energy of the lowest state, in eV (negative where it's bound)", "methods_and_checks": ["r²SCAN forms and saddles in the DFT code, from a learned potential's search, with the other methods as single points on those structures, scaled to their own lattices. They're at 0 K, with one defect in a small periodic cell. Each activation energy counts from the lowest state in its own cell, so a boundary that binds the mover can have a higher one than the crystal and still carry more. H, B, C, N and O were made to travel only as interstitials. This sort missed its lab check, of activation energies in metals. Differences between guests in one metal were off by 0.41 eV, or 148% of their measured size. Differences between metals' self-diffusion were off by 0.50 eV, or 54% of their measured size. Most guests' measurements are of the triple product, which includes segregation, and were compared with the route's top over the guest in the perfect crystal. The median of three of our higher-energy boundaries stood for a polycrystal. Each was taken in its easiest direction, though a real polycrystal needs the harder ones too."], "members": [{"member": "H", "r²SCAN": -0.36, "PBEsol": -0.43, "RPBE": -0.31}, {"member": "C", "note": "For C on a site, at the boundary: in its lowest form the two sides have sheared by 0.4 Å, which one defect couldn't do to a wide boundary, so its energy depends on the cell's coverage.", "r²SCAN": -0.59, "PBEsol": -0.74, "RPBE": -0.5}, {"member": "O", "note": "For O on a site, at the boundary: in its lowest form the two sides have sheared by 0.4 Å, which one defect couldn't do to a wide boundary, so its energy depends on the cell's coverage.", "r²SCAN": -0.57, "PBEsol": -0.73, "RPBE": -0.46}], "agreement": {"margin": 0.05, "all methods": {"on_each_member's_sign": {"agree": 3, "disagree": 0}, "on_each_pair's_order": {"agree": 2, "disagree": 0, "too_close_to_tell": 1}}, "PBEsol against r²SCAN": {"on_each_member's_sign": {"agree": 3, "disagree": 0}, "on_each_pair's_order": {"agree": 2, "disagree": 0, "too_close_to_tell": 1}, "mean_difference": -0.127, "mean_absolute_difference_as_percent_of_the_mean_size": 25.0, "mean_absolute_difference_in_changes_between_members_as_percent_of_their_mean_size": 39.1}, "RPBE against r²SCAN": {"on_each_member's_sign": {"agree": 3, "disagree": 0}, "on_each_pair's_order": {"agree": 2, "disagree": 0, "too_close_to_tell": 1}, "mean_difference": 0.0833, "mean_absolute_difference_as_percent_of_the_mean_size": 16.4, "mean_absolute_difference_in_changes_between_members_as_percent_of_their_mean_size": 26.1}}}, {"quantity": "activation energy in the easiest direction less the perfect crystal's, in eV", "methods_and_checks": ["r²SCAN forms and saddles in the DFT code, from a learned potential's search, with the other methods as single points on those structures, scaled to their own lattices. They're at 0 K, with one defect in a small periodic cell. Each activation energy counts from the lowest state in its own cell, so a boundary that binds the mover can have a higher one than the crystal and still carry more. H, B, C, N and O were made to travel only as interstitials. This sort missed its lab check, of activation energies in metals. Differences between guests in one metal were off by 0.41 eV, or 148% of their measured size. Differences between metals' self-diffusion were off by 0.50 eV, or 54% of their measured size. Most guests' measurements are of the triple product, which includes segregation, and were compared with the route's top over the guest in the perfect crystal. The median of three of our higher-energy boundaries stood for a polycrystal. Each was taken in its easiest direction, though a real polycrystal needs the harder ones too."], "members": [{"member": "H", "r²SCAN": 0.0, "PBEsol": 0.09, "RPBE": 0.0}, {"member": "C", "note": "For C on a site, at the boundary: in its lowest form the two sides have sheared by 0.4 Å, which one defect couldn't do to a wide boundary, so its energy depends on the cell's coverage.", "r²SCAN": -0.14, "PBEsol": -0.14, "RPBE": -0.1}, {"member": "O", "note": "For O on a site, at the boundary: in its lowest form the two sides have sheared by 0.4 Å, which one defect couldn't do to a wide boundary, so its energy depends on the cell's coverage.", "r²SCAN": -0.12, "PBEsol": -0.17, "RPBE": -0.17}, {"member": "Au's own atoms", "note": "For the Au vacancy, at the boundary: in its lowest form the two sides have sheared by 0.4 Å, which one defect couldn't do to a wide boundary, so its energy depends on the cell's coverage.", "r²SCAN": -0.51, "PBEsol": -0.74, "RPBE": -0.42}], "agreement": {"margin": 0.05, "all methods": {"on_each_member's_sign": {"agree": 3, "disagree": 0, "too_close_to_tell": 1}, "on_each_pair's_order": {"agree": 5, "disagree": 0, "too_close_to_tell": 1}}, "PBEsol against r²SCAN": {"on_each_member's_sign": {"agree": 3, "disagree": 0, "too_close_to_tell": 1}, "on_each_pair's_order": {"agree": 5, "disagree": 0, "too_close_to_tell": 1}, "mean_difference": -0.0475, "mean_absolute_difference_as_percent_of_the_mean_size": 48.1, "mean_absolute_difference_in_changes_between_members_as_percent_of_their_mean_size": 65.2}, "RPBE against r²SCAN": {"on_each_member's_sign": {"agree": 3, "disagree": 0, "too_close_to_tell": 1}, "on_each_pair's_order": {"agree": 5, "disagree": 0, "too_close_to_tell": 1}, "mean_difference": 0.02, "mean_absolute_difference_as_percent_of_the_mean_size": 23.4, "mean_absolute_difference_in_changes_between_members_as_percent_of_their_mean_size": 29.7}}}, {"quantity": "activation energy of that mover's dilute flux in the easiest direction less the perfect crystal's, in eV (with the segregation energy counted)", "methods_and_checks": ["r²SCAN forms and saddles in the DFT code, from a learned potential's search, with the other methods as single points on those structures, scaled to their own lattices. They're at 0 K, with one defect in a small periodic cell. Each activation energy counts from the lowest state in its own cell, so a boundary that binds the mover can have a higher one than the crystal and still carry more. H, B, C, N and O were made to travel only as interstitials. This sort missed its lab check, of activation energies in metals. Differences between guests in one metal were off by 0.41 eV, or 148% of their measured size. Differences between metals' self-diffusion were off by 0.50 eV, or 54% of their measured size. Most guests' measurements are of the triple product, which includes segregation, and were compared with the route's top over the guest in the perfect crystal. The median of three of our higher-energy boundaries stood for a polycrystal. Each was taken in its easiest direction, though a real polycrystal needs the harder ones too."], "members": [{"member": "H", "r²SCAN": -0.36, "PBEsol": -0.33, "RPBE": -0.31}, {"member": "C", "note": "For C on a site, at the boundary: in its lowest form the two sides have sheared by 0.4 Å, which one defect couldn't do to a wide boundary, so its energy depends on the cell's coverage.", "r²SCAN": -0.73, "PBEsol": -0.88, "RPBE": -0.6}, {"member": "O", "note": "For O on a site, at the boundary: in its lowest form the two sides have sheared by 0.4 Å, which one defect couldn't do to a wide boundary, so its energy depends on the cell's coverage.", "r²SCAN": -0.69, "PBEsol": -0.9, "RPBE": -0.63}], "agreement": {"margin": 0.05, "all methods": {"on_each_member's_sign": {"agree": 3, "disagree": 0}, "on_each_pair's_order": {"agree": 2, "disagree": 0, "too_close_to_tell": 1}}, "PBEsol against r²SCAN": {"on_each_member's_sign": {"agree": 3, "disagree": 0}, "on_each_pair's_order": {"agree": 2, "disagree": 0, "too_close_to_tell": 1}, "mean_difference": -0.11, "mean_absolute_difference_as_percent_of_the_mean_size": 21.9, "mean_absolute_difference_in_changes_between_members_as_percent_of_their_mean_size": 64.9}, "RPBE against r²SCAN": {"on_each_member's_sign": {"agree": 3, "disagree": 0}, "on_each_pair's_order": {"agree": 2, "disagree": 0, "too_close_to_tell": 1}, "mean_difference": 0.08, "mean_absolute_difference_as_percent_of_the_mean_size": 13.5, "mean_absolute_difference_in_changes_between_members_as_percent_of_their_mean_size": 21.6}}}]}